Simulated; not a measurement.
{"series": "S at the grain boundaries of Ni (fcc)", "what_changes": "the boundary", "about": "These values are gathered from the members' own records, and the series may have further members that aren't given here. A pair of members is compared in the methods that have both. The methods disagree on it if two put it in opposite orders, each by more than any stated margin, and it's otherwise too close to tell if one is within that margin. Signs are counted likewise. A percentage is null where the mean size is within the margin. Agreement between methods doesn't show that they're right.", "quantities": [{"quantity": "segregation energy, in eV: the guest's lowest form at the boundary less its lowest in the bulk, so negative where it's bound", "methods_and_checks": ["In our tests on 14 cases in metals, twice the area moved the lowest segregation energy by 0.04 eV on average (6% of the mean size, and at most 0.20 eV), and the change in the work of separation by 0.05 eV on average (5% of the mean size, and at most 0.39 eV). Harder searches on other potentials found a form over 0.05 eV lower, in the bulk or at the boundary, in none of 40 random cases, and on the faces in 1 of 40. This sort missed its lab check, of segregation energies in metals. Differences between guests' enthalpies in one metal were off by 0.43 eV, or 139% of their measured size. The median of three of our higher-energy boundaries stood for a polycrystal. Ours is the lowest site's energy at 0 K, while a measurement is made hot, and averages over many sites."], "members": [{"member": "Σ9 (221)[1-10] symmetric tilt boundary"}, {"member": "Σ5 (310)[001] symmetric tilt boundary"}, {"member": "Σ5 (210)[001] symmetric tilt boundary"}]}, {"quantity": "change in the ideal work of separation, in eV for each guest, when the boundary is parted into two free faces, with the guest in its lowest form on or just under either face", "methods_and_checks": ["In our tests on 14 cases in metals, twice the area moved the lowest segregation energy by 0.04 eV on average (6% of the mean size, and at most 0.20 eV), and the change in the work of separation by 0.05 eV on average (5% of the mean size, and at most 0.39 eV). Harder searches on other potentials found a form over 0.05 eV lower, in the bulk or at the boundary, in none of 40 random cases, and on the faces in 1 of 40. This sort passed its lab check, of the sign of a guest's effect on cohesion in metals. Most of those measurements are loose, and the size of the change is unchecked."], "members": [{"member": "Σ9 (221)[1-10] symmetric tilt boundary"}, {"member": "Σ5 (310)[001] symmetric tilt boundary"}, {"member": "Σ5 (210)[001] symmetric tilt boundary"}]}]}